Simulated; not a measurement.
{"formula": "Y6NiRu", "space_group": "Pmc2_1", "property": "magnetic ground state among collinear orders", "method": {"name": "r²SCAN", "program": "dft", "known_error": "On metals of V to Ni other than oxides and halides in our tests, it told rightly whether a magnet has a net moment or is an antiferromagnet in 82 of 96, made strong magnets' net moments 14% too large on average, and gave moments to 13 of 22 that have no magnetic order. Its competing phases and elements may have used any of our builds. Put on one zero, their energies agreed within 0.13 meV per atom in nine of ten, but about one magnetic run in fifty ended in another state."}, "notes": ["The moments are spins alone, and a site's is that within a sphere whose radius is about 0.4 of its atom's shortest bond.", "A label such as Y1 counts that element's sites, in the structure's order.", "The polarisation is averaged over about 0.1 eV.", "This is the lowest state found from 11 collinear starts."], "caution": "Some of these results are doubtful; see the notes after them.", "structure": {"cell": {"a": 9.445, "b": 6.392, "c": 7.105}, "sites": [["Y", "2a", 0, 0.1095, 0], ["Y", "2b", 0.5, 0.3851, 0.0843], ["Y", "4c", 0.1841, 0.4255, 0.3653], ["Y", "4c", 0.3186, 0.0702, 0.7165], ["Ni", "2a", 0, 0.3016, 0.6516], ["Ru", "2b", 0.5, 0.2156, 0.4292]], "relaxed_in": "r²SCAN", "starting_structure": "a guess, made by putting other elements into another crystal's structure, and relaxing or resizing it with learned potentials"}, "values": {"magnetic_order": "ferromagnetic", "kind_of_order_is_decided_in_this_method": false, "net_moment_μB_per_formula_unit": 0.25, "magnetisation_T": 0.014, "site_moments_μB": {"Y1": 0.03, "Ni": 0.04}, "spin_polarisation_at_fermi_level_percent": 1}, "ground_state": {"method": "r²SCAN", "program": "dft", "energy_above_hull_meV_per_atom": 14}, "notes_on_the_results": {"notes": ["Its moments are too faint for the states to be ranked, so the kind of order isn't decided.", "DFT often gives a metal weak moments that the real one lacks, so this one's may not be real."]}}